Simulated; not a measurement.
{"reaction": "Sn(CH3)3(NH2) + NH3 → Sn(CH3)2(NH2)2 + CH4", "what": "Protolysis in the gas: the NH2 of NH3 takes the place of CH3 on Sn, and that leaves with its H.", "about": "One reaction of two uncharged molecules in the gas. The first is a precursor for atomic layer or chemical vapour deposition, a fragment of one or the product of its earlier exchanges, and the other a co-reactant, etchant, by-product or radical that it may meet. Such reactions run where doses overlap, and are only analogues of those on a surface. The reaction was listed by rule, so the same pair may react faster in another way, and its molecules may never have been made. Each is taken as a monomer, though some, such as BH3 and many of Al's, dimerise. Formulas show which atoms are joined, and no multiple bonds.", "method": {"program": "PySCF 2.15.1, in Gaussian basis sets with density fitting. Elements beyond Kr have scalar-relativistic core potentials, and lighter ones no relativity.", "search": "The learned potential OrbMol-v2 searched each molecule's shapes, conformers and spins. It sought the path from random guesses with the bonds half made, and by drawing the free molecules together, and followed each saddle down on both sides. Isomers of one complex are taken to interconvert freely.", "structures": "The lowest few forms of each molecule and the lowest path's saddles were relaxed in ωB97X-D3(BJ), in def2-TZVP with def2-SVP on C and H. So were that path's intermediates, and the reactants' complex and the deepest one where the potential binds them by over 34 kJ/mol, in one whole spin. That functional also gave the harmonic vibrations (by finite differences), the dipoles, the Mayer bond orders and the Hirshfeld charges, whose free atoms are spherical, spin-restricted Hartree–Fock ones.", "energies": "Single points on those structures in def2-TZVPD, with no counterpoise correction. ωB97M-V is the main method, and each molecule has the spin that is lowest in it. Open shells are unrestricted, and so is a singlet saddle, pair's complex or molecule with a partly filled d shell, where ωB97X-D3(BJ) finds that lower. Those states were tested for stability only in that functional, from which the others start. The d⁰ molecules of Cr, Ru and Os were tested too, unless a doubt says otherwise, but are taken as open shells only where all four functionals prefer that by 8 kJ/mol or more, since exact exchange favours it. Other singlet molecules are restricted and untested. r²SCAN has no exact exchange, and usually puts barriers too low. Spin–orbit coupling is left out, but for the levels of free O, OH and halogen atoms, which are from separate first-order PBE0 runs in our DFT code.", "CCSD(T)": "On restricted Hartree–Fock orbitals with a frozen core, in def2-TZVPP, plus MP2's change on going to def2-QZVPP. It isn't extrapolated to a complete basis. Transition metals' outer s and p shells, and the d shells of Ga to Br and In to I, are correlated in these valence bases with no counterpoise correction, which overbinds their saddles and complexes (by up to 26 kJ/mol, or 39%, in a few tests in MP2).", "thermal_terms": "Ideal gases at 1 bar, of rigid rotors with unscaled harmonic vibrations, each in one conformer. The entropy of modes under about 100 cm⁻¹ is damped by Grimme's formula. All the methods share these terms.", "rates": "Transition-state theory from the free reactants over each saddle, with Eckart's tunnelling. That is in series with their meeting, as hard spheres 5 Å across, and with the products' parting, by detailed balance with such a meeting (or for a single product, with its falling apart at kT/h). They're forward rates, in the limit of high pressure, with any complex in a steady state. An error of 10 kJ/mol changes one eightfold at 300 °C. The shared entropies' error can be tenfold too, and isn't in the spread."}, "known_errors": ["Against measurements on small molecules, ωB97M-V missed three of our five marks. Its reaction enthalpies are off by 7 kJ/mol on average (8%) in 27 cases with no transition metal, which passed, and by 20 (24%) in 14 with one, which missed. Its 16 rates of abstraction are off threefold on average, which passed. Its 12 other rates are off twentyfold, and their changes between like cases by 106%, which missed. The worst are its only two of transition metals: Ti(NMe2)4 with NH3 is ten million times too slow, for no known reason, and Fe(CO)4 with H2, which changes spin, 20,000 times too fast. Its 20 activation energies are off by 7 kJ/mol (42%), which missed. In that order CCSD(T), which lacks that Ti case, is off by 6%, 16%, elevenfold, eightfold and 21%. Four more cases have no calculated rate. Nearly all the rates are of silanes and germanes, and none is of Mo, W, Ru, Rh or Ir, nor of an exchange between centres, a silylation, an addition to an oxo or a transfer of O.", "In 47 random cases with a rate, most of them small, a separate search from other random starts gave one over ten times higher in 1 (2%), by 300,000 times, and over ten times lower in 2.", "DFT refines only the potential's lowest saddle for a stage, unless that fails. "], "molecules": {"Sn(CH3)3(NH2)": {"spin": "singlet", "reacting_bonds": ["Sn–C 2.13 Å, order 1.04"], "charges_e": ["Sn +0.56"], "dipole_D": 1.21, "symmetry_number": 1}, "NH3": {"spin": "singlet", "reacting_bonds": ["H–N 1.01 Å, order 1.00"], "dipole_D": 1.7, "symmetry_number": 3}, "Sn(CH3)2(NH2)2": {"spin": "singlet", "reacting_bonds": ["Sn–N 2.03 Å, order 0.95"], "charges_e": ["Sn +0.60"], "dipole_D": 0.83, "symmetry_number": 2}, "CH4": {"spin": "singlet", "reacting_bonds": ["H–C 1.10 Å, order 1.00"], "dipole_D": 0.0, "symmetry_number": 12}}, "reaction_enthalpy_at_298_K_kJ_mol": {"ωB97M-V": -25.2, "PW6B95-D3(BJ)": -26.4, "PBE0-D3(BJ)": -22.6, "r²SCAN-D4": -28.1, "CCSD(T)": -25.0, "range": "5.5 kJ/mol, 22% of their mean size", "signs": "agree"}, "of_which_zero_point_kJ_mol": -0.8, "reaction_entropy_at_298_K_J_mol_K": -15.3, "ωB97M-V_reaction_free_energy_at_1_bar_kJ_mol": {"100 °C": -19.6, "200 °C": -18.2, "300 °C": -16.8, "400 °C": -15.4}, "paths": [{"whole_spin": "singlet", "tries": 176, "path": "The lowest found. A lower one may exist.", "stages": [{"imaginary_mode_cm-1": "1222i", "enthalpy_over_the_free_reactants_at_298_K_kJ_mol": {"ωB97M-V": 159.6, "PW6B95-D3(BJ)": 159.7, "PBE0-D3(BJ)": 149.5, "r²SCAN-D4": 141.6, "CCSD(T)": 162.0, "range": "20.4 kJ/mol, 13% of their mean size", "signs": "agree"}, "of_which_zero_point_kJ_mol": -5.1, "entropy_at_298_K_J_mol_K": -153.5, "parting": ["Sn–C 2.63 Å, order 0.47", "H–N 1.19 Å, order 0.55"], "forming": ["Sn–N 2.19 Å, order 0.52", "H–C 1.57 Å, order 0.44"], "charge_on_the_first_reactants_atoms_e": -0.09, "structure_Å": "Sn 0.00 0.00 0.00; C -1.61 -1.36 0.18; H -2.43 -1.05 -0.48; H -1.99 -1.36 1.22; H -1.28 -2.38 -0.08; C 1.11 0.98 1.52; H 1.47 1.95 1.14; H 1.97 0.36 1.81; H 0.47 1.17 2.39; C -1.76 1.92 0.41; H -1.33 2.87 0.78; H -2.01 1.33 1.31; H -2.73 2.16 -0.06; N 1.46 -1.25 -0.72; H 2.38 -0.85 -0.87; H 1.23 -1.83 -1.52; N -0.30 1.24 -1.78; H -1.04 1.70 -0.98; H 0.47 1.83 -2.08; H -0.71 0.80 -2.60"}]}], "rates": {"°C": [100, 200, 300, 400], "log10_rate_constant_cm3_per_molecule_and_s": {"ωB97M-V": [-36.3, -31.5, -28.3, -26.0], "PW6B95-D3(BJ)": [-36.3, -31.5, -28.3, -26.1], "PBE0-D3(BJ)": [-34.8, -30.4, -27.4, -25.3], "r²SCAN-D4": [-33.7, -29.5, -26.7, -24.7], "CCSD(T)": [-36.6, -31.8, -28.5, -26.2], "range": [2.9, 2.3, 1.8, 1.5]}, "ωB97M-V_log10_chance_per_collision": [-27.0, -22.3, -19.2, -16.9], "ωB97M-V_limited_at_300_°C_by": "a saddle", "ωB97M-V_tunnelling_factor_at_the_highest_saddle": [3.1, 1.9, 1.5, 1.4]}, "run_times": ["search over shapes, conformers and spins, with the learned potential OrbMol-v2, 4 runs (4 to 16 atoms): 9 to 57 s each on 4 vCPUs (AMD EPYC, Intel Xeon).", "ωB97X-D3(BJ) relaxations and vibrations, and single points in four functionals, in PySCF, 2 runs (15 to 16 atoms): 304 to 357 s each on 8 vCPUs (AMD EPYC).", "ωB97X-D3(BJ) relaxations and vibrations, and single points in four functionals, in PySCF, 2 runs (4 to 5 atoms): 15 to 16 s each on 4 vCPUs (AMD EPYC).", "search for a reaction's path, with the learned potential OrbMol-v2, 2 runs (20 atoms): 655 to 704 s each on 16 vCPUs (AMD EPYC).", "ωB97X-D3(BJ) saddle search and vibrations, and single points in four functionals, in PySCF (20 atoms): 1,315 s on 8 vCPUs (AMD EPYC).", "CCSD(T) in a triple-zeta basis, and MP2 in that and a quadruple-zeta one, in PySCF (20 atoms): 2,202 s on 32 vCPUs (AMD EPYC).", "CCSD(T) in a triple-zeta basis, and MP2 in that and a quadruple-zeta one, in PySCF, 2 runs (15 to 16 atoms): 1,176 to 2,080 s each on 16 vCPUs (AMD EPYC, Intel Xeon).", "CCSD(T) in a triple-zeta basis, and MP2 in that and a quadruple-zeta one, in PySCF, 2 runs (4 to 5 atoms): 7 to 8 s each on 4 vCPUs (AMD EPYC)."]}